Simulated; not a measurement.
{"series": "Adsorption of ethyl compounds, EtX, on fluorinated rutile TiO₂(110), with 5.2 terminal F and 5.2 bridging F per nm²", "what_changes": "the head group X", "about": "These values are gathered from the members' own records, and the series may have further members that aren't given here. A pair of members is compared in the methods that have both. The methods disagree on it if two put it in opposite orders, each by more than any stated margin, and it's otherwise too close to tell if one is within that margin. Signs are counted likewise. A percentage is null where the mean size is within the margin. Agreement between methods doesn't show that they're right.", "quantities": [{"quantity": "adsorption energy, in eV", "methods_and_checks": ["Plane-wave PAW DFT, with one adsorbate in a periodic slab's cell. A learned potential proposed the poses, r²SCAN+rVV10 relaxed the best, and the other functionals took its lowest structure, which they relaxed again on metals and left as it was elsewhere, so another form may be lower in them. Each value is for the lowest structure found in which the adsorbate stays whole, counted from the clean slab and the free adsorbate, and is negative for binding. A member that reacted in every start, or in effect in its lowest structure, is missing. Reactions weren't searched for and no barrier was calculated, so a member with no remark on a lower product may be only metastable too. Members can also differ in their cell, as each one's coverage shows, and unlike surfaces in their slab's thickness and in how fully they're ended."], "members": [{"member": "C2H6", "note": "0.9 per nm²; no bond to the surface; counted from a metastable form of the clean slab; its class is unchecked against measurements", "r²SCAN+rVV10": -0.21, "rev-vdW-DF2": -0.17, "RPBE-D3": -0.22, "HSE06-D3": -0.25, "ωB97M-V": -0.22}, {"member": "EtOH", "note": "0.9 per nm²; O bonded to the surface's Ti at 2.20 Å, hydrogen-bonded; counted from a metastable form of the clean slab; its class is unchecked against measurements", "r²SCAN+rVV10": -0.68, "rev-vdW-DF2": -0.49, "RPBE-D3": -0.34, "HSE06-D3": -0.55, "ωB97M-V": -0.6}, {"member": "EtSH", "note": "0.9 per nm²; S bonded to the surface's Ti at 2.83 Å, hydrogen-bonded; counted from a metastable form of the clean slab; its class is unchecked against measurements", "r²SCAN+rVV10": -0.45, "rev-vdW-DF2": -0.38, "RPBE-D3": -0.26, "HSE06-D3": -0.43, "ωB97M-V": -0.25}], "agreement": {"margin": 0.05, "all methods": {"on_each_member's_sign": {"agree": 3, "disagree": 0}, "on_each_pair's_order": {"agree": 2, "disagree": 0, "too_close_to_tell": 1}}, "rev-vdW-DF2 against r²SCAN+rVV10": {"on_each_member's_sign": {"agree": 3, "disagree": 0}, "on_each_pair's_order": {"agree": 3, "disagree": 0}, "mean_difference": 0.1, "mean_absolute_difference_as_percent_of_the_mean_size": 22.4, "mean_absolute_difference_in_changes_between_members_as_percent_of_their_mean_size": 31.9}, "RPBE-D3 against r²SCAN+rVV10": {"on_each_member's_sign": {"agree": 3, "disagree": 0}, "on_each_pair's_order": {"agree": 2, "disagree": 0, "too_close_to_tell": 1}, "mean_difference": 0.173, "mean_absolute_difference_as_percent_of_the_mean_size": 40.3, "mean_absolute_difference_in_changes_between_members_as_percent_of_their_mean_size": 74.5}, "HSE06-D3 against r²SCAN+rVV10": {"on_each_member's_sign": {"agree": 3, "disagree": 0}, "on_each_pair's_order": {"agree": 3, "disagree": 0}, "mean_difference": 0.0367, "mean_absolute_difference_as_percent_of_the_mean_size": 14.2, "mean_absolute_difference_in_changes_between_members_as_percent_of_their_mean_size": 36.2}, "ωB97M-V against r²SCAN+rVV10": {"on_each_member's_sign": {"agree": 3, "disagree": 0}, "on_each_pair's_order": {"agree": 2, "disagree": 0, "too_close_to_tell": 1}, "mean_difference": 0.09, "mean_absolute_difference_as_percent_of_the_mean_size": 21.6, "mean_absolute_difference_in_changes_between_members_as_percent_of_their_mean_size": 44.7}}}]}